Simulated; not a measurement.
{"property": "local vibrational modes of a defect", "host": "monoclinic ZrO₂", "formula": "ZrO2", "defect": "N on a site of O paired with Si on a site of Zr", "symbol": "N_O–Si_Zr", "charge": "-1", "space_group_of_the_host": "P2_1/c", "series": ["Local modes of Si on a site of Zr paired with another defect, in monoclinic ZrO₂", "Local modes of N_O–Si_Zr in monoclinic ZrO₂, by charge", "Local modes of N_O–Si_Zr(-1) across hosts"], "method": "Every value is calculated by DFT, and not measured, in the plane-wave PAW program VASP 6.6.1, and is in the meta-GGA r²SCAN unless it's under another method's name. The cell has 72 sites, on the lattice of r²SCAN in our DFT code, with one mean-value k-point, a cutoff of 500 eV and the PAW files N_GW_new, O_GW_new, Si and Zr_sv_GW. Its charge has a uniform background, and its forces no correction for that. Each run began with a rough one in PBEsol, from neutral atoms, whose mismatch in charge can set off a BRMIX warning there. The form and spin that it starts from were the lowest at this charge in HSE06, in a search of many sites, shapes and spins in our DFT code, on an earlier build, in which this charge is stable for some Fermi levels. That leaves out states whose carrier spreads into the host's bands. Such a search misses a lower form in about 4% of cases. r²SCAN relaxed that start, and moved each light atom (Si#1 and N#2) by ±0.02 Å along three axes. The other force constants began as the perfect supercell's in r²SCAN, with guessed springs for new bonds. Those that a local mode needs were then calculated, by further moves along it, until at least 95% of it lay along calculated moves. That analysis is by our own code. To compare methods, the screened hybrid HSE06 and the GGAs PBEsol and RPBE were each set to relax the defect in that cell, and to move it there along the highest of those modes, up to three (only the highest of a degenerate set), allowing for a small change in their shape. All keep that one lattice. Each method's own would change its values. There is no dispersion term, spin–orbit coupling, temperature or zero-point expansion of the lattice.", "lab_check": "For modes of heavier atoms, r²SCAN passed a check against 45 measured lines in semiconductors, with none in an oxide. It found no mode for one. Its harmonic values of the rest were 2.0% off on average and 9% at worst, and its changes between defects in one host were 8% off, with the right sign in 269 of the 270 that were over 3%. HSE06 was about 2% off, and PBEsol and RPBE 3 to 4% too low. Over both H and heavier atoms, 45 isotope shifts were 4.6% off. Most of the measured lines were read in abstracts, reviews and tables, and no mode in a gap of the host's bands was among them.", "known_error": "In 95 defects in oxides, nitrides and other crystals with wide gaps, a cell of about twice this size changed local modes by 0.5% on average and 2.6% at most, but for one that relaxed otherwise. A 2×2×2 k-mesh changed those of about 120 defects by 0.2% on average and 3% at most. Harder PAW files at 950 eV changed 115 defects' modes by 0.5% on average and 7% at most. Moving every atom changed three defects' by at most 0.2%. A mode near a band's edge can count as local in one cell and not in another, and one can be missed if it's weakly localised, above all in a gap, or if it lies mostly on a displaced neighbour. Under 1,000 cm⁻¹ HSE06's values, which come from its forces, are now and then rough. ", "definitions": "A local mode here lies outside the perfect crystal's phonon bands (over 1% above their top, or in a gap and 2.5% clear of them), and has at least 30% of its kinetic energy on the light atoms and their neighbours. The defect's other atoms may have modes of their own, which are given apart, and only where they were calculated and lie over 2% above the bands. The point group is that of the atoms within about 3 Å of the defect, to 0.05 Å. Modes that it makes degenerate are given as one, at their mean, since the cell's shape and its k-points can split them, and can lower the point group too. Wavenumbers are harmonic unless they're called anharmonic, and are for each element's commonest isotope. Whether a mode shows in infrared absorption or Raman scattering isn't calculated. A light atom's force constants and own wavenumbers are with every other atom held, along its three principal axes, and aren't lines of a spectrum. Its quartiles are those of the wavenumbers among which its kinetic energy along that axis is shared once all atoms move. Inside the host's bands these are rough, since they rest mostly on the perfect crystal's force constants, and are no sharp lines. A small v is a vacancy.", "structure_in_r²SCAN": {"shape": "One Si lies 0.77 Å from a 7-fold site of Zr, with 3 O at 1.65 to 1.69 Å and 1 N at 1.76 Å. One N lies 0.46 Å from a 4-fold site of O, with 1 Si at 1.76 Å, 3 Zr at 2.24 to 2.35 Å and 6 O at 2.47 to 2.86 Å. Those two atoms are 1.76 Å apart.", "point_group": "C1", "atoms_Å": {"Si#1": "0.000 0.000 0.000", "N#2": "-1.626 0.489 0.447", "O#3": "0.669 1.018 -1.119", "O#4": "0.622 0.510 1.467", "O#5": "1.004 -1.355 -0.079", "Zr#6": "-2.594 2.037 -0.853", "Zr#7": "-0.912 1.759 2.217", "Zr#8": "-3.060 -0.884 1.712", "O#9": "-1.679 -2.199 0.861", "O#10": "-1.553 3.187 0.807", "O#11": "-1.703 0.752 -2.310"}, "largest_force_left_eV/Å": 0.008}, "electrons_in_r²SCAN": {"net_spin_μB": 0, "least_gap_within_one_spin_at_the_k_point_eV": 3.91, "energies_of_other_net_spins_above_it_unrelaxed_eV": {"2 μB": 3.94}}, "top_of_the_host's_phonon_bands_in_r²SCAN": "806 cm⁻¹, from the force constants of a perfect cell of 144 sites. Those lack the long-range field of the longest longitudinal optical waves, which may lie higher, or in a gap. Without that field a gap among the optical bands can also close, and a mode in it then isn't listed.", "local_modes": [{"r²SCAN_wavenumber_cm⁻¹": 868, "degeneracy": 1, "lies": "8% above the host's phonon bands", "motion": "It mainly stretches O#3–Si#1.", "shares_of_its_kinetic_energy": {"O#3": 0.59, "Si#1": 0.28}, "moves_for_a_longest_of_1": {"Si#1": "-0.19 -0.22 0.43", "N#2": "0.09 -0.01 -0.04", "O#3": "0.36 0.61 -0.70", "O#4": "-0.08 -0.04 -0.12", "O#5": "0.06 -0.08 -0.02", "O#11": "0.07 0.03 -0.05"}, "changes_of_bonds_with_those_moves": {"Si#1–O#3": 1.51, "Si#1–O#4": -0.39, "Si#1–N#2": -0.33, "N#2–O#4": -0.2}, "isotopes_in_r²SCAN": [{"change": "³⁰Si in place of ²⁸Si at Si#1", "wavenumber_cm⁻¹": 860, "shift_cm⁻¹": -7.9}, {"change": "¹⁸O in place of ¹⁶O at O#3", "no_value": "It then mixes with other modes, or no longer counts as local."}], "by_method_cm⁻¹": {"r²SCAN": 868, "HSE06": 876, "PBEsol": 838, "RPBE": 839}, "methods'_range_as_%_of_their_mean": 4.4}, {"r²SCAN_wavenumber_cm⁻¹": 835, "degeneracy": 1, "lies": "4% above the host's phonon bands, but so near them that the longest longitudinal optical waves, which the cell lacks, may reach it", "shares_of_its_kinetic_energy": {"O#4": 0.55, "N#2": 0.18, "Si#1": 0.13, "O#3": 0.07, "O#5": 0.03}, "moves_for_a_longest_of_1": {"Si#1": "-0.06 -0.18 -0.31", "N#2": "-0.59 0.17 0.06", "O#3": "0.14 0.23 -0.24", "O#4": "0.50 0.22 0.83", "O#5": "0.13 -0.17 0.02"}, "changes_of_bonds_with_those_moves": {"Si#1–O#3": 0.28, "Si#1–O#4": 1.34, "Si#1–N#2": 0.68, "N#2–Zr#6": -0.35, "N#2–Zr#8": -0.3, "N#2–O#4": 1.32, "N#2–O#9": 0.18, "N#2–O#10": -0.19}, "isotopes_in_r²SCAN": [{"change": "³⁰Si in place of ²⁸Si at Si#1", "wavenumber_cm⁻¹": 831, "shift_cm⁻¹": -3.6}, {"change": "¹⁵N in place of ¹⁴N at N#2", "wavenumber_cm⁻¹": 832, "shift_cm⁻¹": -3.0}, {"change": "¹⁸O in place of ¹⁶O at O#4", "no_value": "It then mixes with other modes, or no longer counts as local."}], "by_method_cm⁻¹": {"r²SCAN": 835, "HSE06": 846, "PBEsol": 805, "RPBE": 808}, "methods'_range_as_%_of_their_mean": 5.0}, {"r²SCAN_wavenumber_cm⁻¹": 821, "degeneracy": 1, "lies": "2% above the host's phonon bands, but so near them that the longest longitudinal optical waves, which the cell lacks, may reach it", "motion": "It's shared by Si#1 and N#2.", "shares_of_its_kinetic_energy": {"Si#1": 0.32, "N#2": 0.24, "O#5": 0.23, "O#4": 0.04}, "moves_for_a_longest_of_1": {"Si#1": "0.68 -0.43 0.13", "N#2": "-0.96 0.28 0.02", "O#3": "-0.02 0.04 -0.09", "O#4": "-0.01 -0.19 -0.34", "O#5": "-0.48 0.76 0.12", "O#9": "-0.09 0.06 -0.02", "O#10": "-0.03 -0.06 -0.10", "O#11": "-0.02 0.07 0.10"}, "changes_of_bonds_with_those_moves": {"Si#1–O#3": 0.15, "Si#1–O#4": -0.6, "Si#1–O#5": -1.64, "Si#1–N#2": 1.69, "N#2–Zr#6": -0.59, "N#2–Zr#7": 0.16, "N#2–Zr#8": -0.42, "N#2–O#4": 0.71, "N#2–O#9": 0.2, "N#2–O#10": -0.33, "N#2–O#11": -0.13}, "isotopes_in_r²SCAN": [{"change": "³⁰Si in place of ²⁸Si at Si#1", "no_value": "It then mixes with other modes, or no longer counts as local."}, {"change": "¹⁵N in place of ¹⁴N at N#2", "no_value": "It then mixes with other modes, or no longer counts as local."}, {"change": "¹⁸O in place of ¹⁶O at O#5", "no_value": "It then mixes with other modes, or no longer counts as local."}], "by_method_cm⁻¹": {"r²SCAN": 821, "HSE06": 833, "PBEsol": 794, "RPBE": 800}, "methods'_range_as_%_of_their_mean": 4.7}], "light_atoms_in_r²SCAN": [{"atom": "Si#1", "neighbours_Å": {"O#3": 1.654, "O#4": 1.673, "O#5": 1.688, "N#2": 1.756}, "principal_axes": [{"axis": "-0.07 -0.35 0.93", "force_constant_eV/Å²": 37.6, "own_wavenumber_cm⁻¹": 605, "quartiles_cm⁻¹": [360, 510, 870]}, {"axis": "0.83 -0.54 -0.14", "force_constant_eV/Å²": 36.8, "own_wavenumber_cm⁻¹": 598, "quartiles_cm⁻¹": [390, 520, 820]}, {"axis": "0.55 0.77 0.33", "force_constant_eV/Å²": 27.3, "own_wavenumber_cm⁻¹": 515, "quartiles_cm⁻¹": [210, 400, 730]}]}, {"atom": "N#2", "neighbours_Å": {"Si#1": 1.756, "Zr#6": 2.241, "Zr#7": 2.293, "Zr#8": 2.354, "O#4": 2.469, "O#9": 2.72, "O#10": 2.724, "O#11": 2.77}, "principal_axes": [{"axis": "-0.96 0.28 0.07", "force_constant_eV/Å²": 25.6, "own_wavenumber_cm⁻¹": 705, "quartiles_cm⁻¹": [580, 760, 820]}, {"axis": "-0.11 -0.59 0.80", "force_constant_eV/Å²": 13.0, "own_wavenumber_cm⁻¹": 503, "quartiles_cm⁻¹": [360, 480, 600]}, {"axis": "0.26 0.76 0.60", "force_constant_eV/Å²": 12.1, "own_wavenumber_cm⁻¹": 485, "quartiles_cm⁻¹": [390, 460, 560]}]}], "bonds_by_method_Å": {"mean from Si#1 to O#3, O#4 and O#5": {"r²SCAN": 1.672, "HSE06": 1.668, "PBEsol": 1.686, "RPBE": 1.687}, "N#2–Si#1": {"r²SCAN": 1.756, "HSE06": 1.752, "PBEsol": 1.766, "RPBE": 1.768}}, "host_crystal": {"primitive_cell_Å": ["5.1534 0.0000 -0.0098", "0.0000 5.2249 0.0000", "-0.8617 0.0000 5.2606"], "supercell_matrices": {"72 sites": [[-1, 1, 1], [-1, -1, 1], [1, 0, 2]]}}, "run_times": ["r²SCAN relaxation, force constants and local modes, in VASP, in the small cell (72 atoms): 3,188 s on 16 vCPUs (Intel Xeon).", "HSE06 relaxation and displacements, in VASP, in the small cell (72 atoms): 4,665 s on 32 vCPUs (Intel Xeon).", "PBEsol relaxation and displacements, in VASP, in the small cell (72 atoms): 552 s on 16 vCPUs (AMD EPYC).", "RPBE relaxation and displacements, in VASP, in the small cell (72 atoms): 602 s on 16 vCPUs (Intel Xeon).", "r²SCAN single point at another spin, in VASP, in the small cell (72 atoms): 156 s on 16 vCPUs (AMD EPYC)."]}